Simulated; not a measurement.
{"formula": "Fr3CuF6", "space_group": "P-1", "property": "magnetic ground state among collinear orders", "method": {"name": "r²SCAN", "program": "dft", "known_error": "On insulators without a U in our tests, it told rightly whether a magnet has a net moment or is an antiferromagnet in 124 of 135, missed measured ordered moments by 0.4 μB on average, and gave an order to 9 of 22 that really have none."}, "notes": ["The moments are spins alone, and a site's is that within a sphere whose radius is about 0.4 of its atom's shortest bond.", "A label such as F1 counts that element's sites, in the structure's order.", "The values with spin–orbit coupling rest on a further run, with no atom moved and the spins started along c. All the others leave it out.", "Nearly all the compounds of Fr from which the hull is built are copies of like elements' compounds, so a missing competing phase is likelier than usual.", "With spin–orbit coupling a gap in r²SCAN is usually too narrow, so it needn't be nearer the real one than the gap without."], "caution": "Some of these results are doubtful; see the notes after them.", "structure": {"cell": {"a": 6.684, "b": 6.698, "c": 6.721, "alpha": 60.65, "beta": 60.5, "gamma": 60.4}, "sites": [["Fr", "1a", 0, 0, 0], ["Fr", "2i", 0.2493, 0.2514, 0.2527], ["Cu", "1h", 0.5, 0.5, 0.5], ["F", "2i", 0.2795, 0.7058, 0.322], ["F", "2i", 0.3021, 0.6707, 0.7271], ["F", "2i", 0.3201, 0.2814, 0.6871]], "relaxed_in": "r²SCAN", "starting_structure": "a guess, made by putting other elements into another crystal's structure, with its cell estimated from like compounds, by learned potentials and a fit to DFT's volumes"}, "values": {"magnetic_order": "antiferromagnetic", "kind_of_order_is_decided_in_this_method": true, "net_moment_μB_per_formula_unit": 0.0, "site_moments_μB": {"Cu": [1.21, -1.21], "F1": [0.13, -0.13], "F2": [0.13, -0.13], "F3": [0.13, -0.13]}, "with_spin_orbit": {"sizes_of_spin_moments_μB": {"Cu": 1.2}}, "without_it_on_the_same_k_points": {"sizes_of_spin_moments_μB": {"Cu": 1.21}}, "list_of_orders": [{"order": "the ground state's order (spins opposed in all of the Cu–Cu pairs at 6.68 Å, all at 6.69 Å, half at 6.73 Å and none at 6.76 Å)", "energy_meV_per_magnetic_atom": -3.8}, {"order": "spins opposed in all of the Cu–Cu pairs at 6.68 Å, none at 6.69 Å, half at 6.73 Å and all at 6.76 Å", "energy_meV_per_magnetic_atom": -3.8}, {"order": "spins opposed in none of the Cu–Cu pairs at 6.68 Å, all at 6.69 Å, half at 6.73 Å and none at 6.76 Å", "energy_meV_per_magnetic_atom": -3.8}, {"order": "spins opposed in none of the Cu–Cu pairs at 6.68 Å, none at 6.69 Å, half at 6.73 Å and all at 6.76 Å", "energy_meV_per_magnetic_atom": -3.8}, {"order": "parallel spins", "energy_meV_per_magnetic_atom": 0}]}, "ground_state": {"method": "r²SCAN", "program": "dft", "energy_above_hull_meV_per_atom": 0}, "notes_on_the_results": {"notes": ["By their coarse meshes of k-points, the list's energies can be several meV off.", "Spins are opposed in all of the Cu–Cu pairs at 6.69 Å and in half at 6.73 Å. The spins form alternating (111) layers, 5.4 Å apart. With its spins parallel, the net moment is 2.00 μB per formula unit, which counts the spin outside the spheres too.", "This is the lowest state found from nine collinear starts. The list's distances and energies, per Cu, are from rougher runs with fewer k-points, on the structure relaxed from parallel spins. With the two compared states relaxed and with the full k-points, this state lies 3.8 meV per Cu below parallel spins. The list leaves out further states, from +0.2 up.", "Without a U, the gap in r²SCAN of a compound with moments on an open d shell can be several times too narrow."]}}